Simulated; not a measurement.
{"formula": "EuBeH4", "space_group": "Pnma", "property": "Bader charges", "method": {"name": "r²SCAN, with Bader's analysis of the density", "program": "our DFT code", "known_error": "In our tests on over 100 crystals, our DFT code's and VASP's mean charges of an element differed by 0.01 e in the median, and by about 0.3 e at most, in perchlorates, where our DFT code's match a calculation with all the electrons."}, "notes": ["A Bader charge is not an oxidation state: in a salt it's usually smaller, and in an alloy it also counts how the atoms share the space.", "Our own script averages the atoms' charges, and gives any maximum of the density on a bond between two like atoms of a non-metal or metalloid to those atoms.", "The remaining notes are on the crystal's structure and ground state.", "r²SCAN can make the volume of a compound of divalent Eu 5% too small.", "r²SCAN puts europium's filled 4f states too high, so the real gap may be much wider than r²SCAN's.", "r²SCAN can choose the wrong magnetic order, or give one to a crystal that really has none."], "structure": {"cell": {"a": 8.014, "b": 4.628, "c": 6.314}, "sites": [["Eu", "4c", 0.1873, 0.25, 0.1559], ["Be", "4c", 0.0545, 0.25, 0.6925], ["H", "4c", 0.1843, 0.25, 0.5364], ["H", "4c", 0.3821, 0.25, 0.8646], ["H", "8d", 0.0827, 0.0042, 0.8268]], "relaxed_in": "r²SCAN", "starting_structure": "a guess, made by putting other elements into another crystal's structure, and relaxing or resizing it with learned potentials"}, "values": {"mean_charges_e": {"Eu": 1.52, "Be": 1.62, "H": -0.78}, "mean_basin_volumes_Å3": {"Eu": 18.7, "Be": 2.1, "H": 9.4}}, "ground_state": {"method": "r²SCAN", "program": "our DFT code", "energy_above_hull_meV_per_atom": 0, "magnetic_order": "ferromagnetic"}, "run_times": {"this_property": ["Our DFT code, r²SCAN single point with Bader charges (24 atoms, 160 k-points, spin-polarised): 36 s on 16 vCPUs (Intel Xeon)."]}}